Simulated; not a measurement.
{"formula": "SrCm2O4", "space_group": "Cmcm", "property": "Bader charges", "method": {"name": "r²SCAN, with Bader's analysis of the density", "program": "our DFT code", "known_error": "In our tests on over 100 crystals, our DFT code's and VASP's mean charges of an element differed by 0.01 e in the median, and by about 0.3 e at most, in perchlorates, where our DFT code's match a calculation with all the electrons."}, "notes": ["A Bader charge is not an oxidation state: in a salt it's usually smaller, and in an alloy it also counts how the atoms share the space.", "Our own script averages the atoms' charges, and gives any maximum of the density on a bond between two like atoms of a non-metal or metalloid to those atoms.", "The values leave out spin–orbit coupling.", "The remaining notes are on the crystal's structure and ground state.", "Nearly all the compounds of Cm from which the hull is built are copies of like elements' compounds, so a missing competing phase is likelier than usual.", "The gap in r²SCAN is typically 20 to 30% too narrow, by our tests.", "With spin–orbit coupling a gap in r²SCAN is usually too narrow, so it needn't be nearer the real one than the gap without.", "r²SCAN can choose the wrong magnetic order, or give one to a crystal that really has none."], "caution": "The crystal's structure or ground state is in some doubt; see the notes after the results.", "structure": {"cell": {"a": 3.455, "b": 11.516, "c": 11.367}, "sites": [["Sr", "4c", 0, 0.1141, 0.25], ["Cm", "8f", 0, 0.3681, 0.0745], ["O", "4a", 0, 0, 0], ["O", "4c", 0, 0.463, 0.25], ["O", "8f", 0, 0.266, 0.6117]], "relaxed_in": "r²SCAN", "starting_structure": "a guess, made by putting other elements into another crystal's structure, with its cell estimated from like compounds, by learned potentials and a fit to DFT's volumes"}, "values": {"mean_charges_e": {"Sr": 1.59, "Cm": 2.02, "O": -1.4}, "mean_basin_volumes_Å3": {"Sr": 16.9, "Cm": 17.5, "O": 15.3}}, "ground_state": {"method": "r²SCAN", "program": "our DFT code", "energy_above_hull_meV_per_atom": 41, "magnetic_order": "antiferromagnetic"}, "notes_on_the_results": {"notes": ["The remaining notes are on the crystal's structure and ground state.", "Another structure of this formula, one built by analogy with a form of SrNd₂O₄, in space group Pnma, lies 31 meV per atom below the crystal.", "In rougher runs, whose k-points may differ, another magnetic order lies only 2.9 meV per Cm above the one that is given, and has a gap in r²SCAN that is about 0.3 eV narrower."]}, "run_times": {"this_property": ["Our DFT code, r²SCAN single point with Bader charges (14 atoms, 192 k-points, spin-polarised): 58 s on 16 vCPUs (Intel Xeon)."]}}